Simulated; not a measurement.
{"material": "Fm-3m LiBr(100) on P-3m1 GeSb₄Te₇(0001)", "family": "junctions of semiconductors and insulators", "design": {"substrate": "GeSb4Te7", "film": "LiBr", "fit": 1}, "method": "Our DFT code. r²SCAN+rVV10 with PAW at 480 eV and a dipole correction, on two stoichiometric slabs that meet at one interface, in vacuum. A metal's slab is about 12 Å thick, and another's about 18 to 22 Å, or less in the densest crystals. The learned potential PET-MAD, with D3, thins the strained film, relaxes each slab's far face, and searches the placings of a few stored endings. It moves a magnetic metal, and some other magnets, only as a whole, and those thin as a usual metal does. For up to three pairs of endings, DFT then relaxes up to 6 Å on each side of the interface, with the rest of the film rigid, and the same atoms of each slab alone. The values are those of the pair with the highest work of separation less the cost of its two cuts, which is the potential's less what the bare slabs gain in DFT. Band edges are the unstrained bulk crystals' in HSE06, plus spin–orbit shifts from r²SCAN in VASP where an element is as heavy as Cu (in a magnet, only with Se, Br, Te or I). They are lined up by the atoms' potentials in each slab's middle, and followed to the interface along any field there. Where a metal's carriers enter r²SCAN's own bands, they are read just behind the relaxed atoms. The crystals were relaxed once beforehand in VASP's r²SCAN+rVV10, and PET-MAD ranked their faces.", "check_against_measurements": {"summary": "The valence offsets were compared with published measurements on 103 pairs, whatever face was measured, and the conduction offsets on 40, many of them derived from measured gaps. They were 0.91 and 0.93 eV off (root mean square). Half of the valence offsets were within 0.38 eV, but 19 missed by over 1 eV, and the worst by 3.9 eV. Sorted afterwards, those with a face that is said to be made neutral by a partly filled plane, or with a warning of a field, did no better than predicting no change, and those with a gap of over 6 eV were about 1.2 eV off. The work and the dipole are unchecked. About a fifth of the library was added after this comparison: most of its magnets, ordered alloys and semimetals, every crystal of over 24 atoms, and those with Pr, Nd or a noble gas.", "properties": {"valence offset": {"bar": "missed, with a mean error in a change of 0.92 eV, against a bar of 0.35 and 1.76 for predicting no change", "least_change_taken_as_resolved": "0.95 eV"}, "conduction offset": {"bar": "missed, with a mean error in a change of 0.70 eV, against a bar of 0.35 and 1.42 for predicting no change", "least_change_taken_as_resolved": "0.95 eV"}}}, "known_limit": "Our DFT code often warns that a k-mesh, which is shifted off Γ, lacks the crystal's symmetry. For 107 bulk crystals with that warning, the HSE06 gaps were within 0.1 eV of VASP's. Its effect on the slabs is untested.", "no_result": "The electrons did not reach self-consistency.", "run_times": ["structure search with the learned potential PET-MAD and D3 (196 atoms): 156 s on 16 vCPUs (Intel Xeon).", "r²SCAN+rVV10 potentials and edges of a bulk crystal in our DFT code, 2 runs (2 to 12 atoms): 5 to 17 s each on 16 vCPUs (AMD EPYC).", "HSE06 band edges of a bulk crystal in our DFT code, 2 runs (2 to 12 atoms): 5 to 36 s each on 16 vCPUs (AMD EPYC)."]}